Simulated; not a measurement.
{"series": "Adsorption of TiCl4 on H-ended (100) faces", "what_changes": "the semiconductor", "about": "These values are gathered from the members' own records, and the series may have further members that aren't given here. A pair of members is compared in the methods that have both. The methods disagree on it if two put it in opposite orders, each by more than any stated margin, and it's otherwise too close to tell if one is within that margin. Signs are counted likewise. A percentage is null where the mean size is within the margin. Agreement between methods doesn't show that they're right.", "quantities": [{"quantity": "adsorption energy, in eV", "methods_and_checks": ["Plane-wave PAW DFT, with one adsorbate in a periodic slab's cell. A learned potential proposed the poses, r²SCAN+rVV10 relaxed the best, and the other functionals took its lowest structure, which they relaxed again on metals and left as it was elsewhere, so another form may be lower in them. Each value is for the lowest structure found in which the adsorbate stays whole, counted from the clean slab and the free adsorbate, and is negative for binding. A member that reacted in every start, or in effect in its lowest structure, is missing. Reactions weren't searched for and no barrier was calculated, so a member with no remark on a lower product may be only metastable too. Members can also differ in their cell, as each one's coverage shows, and unlike surfaces in their slab's thickness and in how fully they're ended."], "members": [{"member": "diamond(100)-(2×1), with one H on each dimer atom", "note": "1.0 per nm²; no bond to the surface; its class is unchecked against measurements; its own record has a doubt", "r²SCAN+rVV10": -0.38, "rev-vdW-DF2": -0.33, "RPBE-D3": -0.38, "HSE06-D3": -0.46}, {"member": "Si₀.₅Ge₀.₅(100)-(2×1), with one H on each dimer atom", "note": "0.8 per nm²; no bond to the surface; its class is unchecked against measurements", "r²SCAN+rVV10": -0.4, "rev-vdW-DF2": -0.35, "RPBE-D3": -0.45, "HSE06-D3": -0.61, "ωB97M-V": -0.5}, {"member": "Ge(100)-(2×1), with one H on each dimer atom", "note": "0.8 per nm²; no bond to the surface; its class is unchecked against measurements", "r²SCAN+rVV10": -0.43, "rev-vdW-DF2": -0.36, "RPBE-D3": -0.48, "HSE06-D3": -0.64, "ωB97M-V": -0.53}, {"member": "GaAs(100)-(2×2), ending in As dimers with one H each", "note": "0.8 per nm²; Ti bonded to the surface's As at 2.65 Å; its class is unchecked against measurements", "r²SCAN+rVV10": -0.73, "rev-vdW-DF2": -0.57, "RPBE-D3": -0.69, "HSE06-D3": -1.08, "ωB97M-V": -0.81}, {"member": "InP(100)-(2×2), ending in P dimers with one H each", "note": "0.7 per nm²; Ti bonded to the surface's P at 2.52 Å; its class is unchecked against measurements", "r²SCAN+rVV10": -1.06, "rev-vdW-DF2": -0.9, "RPBE-D3": -0.99, "HSE06-D3": -1.37, "ωB97M-V": -1.14}], "agreement": {"margin": 0.05, "all methods": {"on_each_member's_sign": {"agree": 5, "disagree": 0}, "on_each_pair's_order": {"agree": 7, "disagree": 0, "too_close_to_tell": 3}}, "rev-vdW-DF2 against r²SCAN+rVV10": {"on_each_member's_sign": {"agree": 5, "disagree": 0}, "on_each_pair's_order": {"agree": 7, "disagree": 0, "too_close_to_tell": 3}, "mean_difference": 0.098, "mean_absolute_difference_as_percent_of_the_mean_size": 16.3, "mean_absolute_difference_in_changes_between_members_as_percent_of_their_mean_size": 19.5}, "RPBE-D3 against r²SCAN+rVV10": {"on_each_member's_sign": {"agree": 5, "disagree": 0}, "on_each_pair's_order": {"agree": 7, "disagree": 0, "too_close_to_tell": 3}, "mean_difference": 0.002, "mean_absolute_difference_as_percent_of_the_mean_size": 7.0, "mean_absolute_difference_in_changes_between_members_as_percent_of_their_mean_size": 19.5}, "HSE06-D3 against r²SCAN+rVV10": {"on_each_member's_sign": {"agree": 5, "disagree": 0}, "on_each_pair's_order": {"agree": 7, "disagree": 0, "too_close_to_tell": 3}, "mean_difference": -0.232, "mean_absolute_difference_as_percent_of_the_mean_size": 38.7, "mean_absolute_difference_in_changes_between_members_as_percent_of_their_mean_size": 37.9}, "ωB97M-V against r²SCAN+rVV10": {"on_each_member's_sign": {"agree": 4, "disagree": 0}, "on_each_pair's_order": {"agree": 5, "disagree": 0, "too_close_to_tell": 1}, "mean_difference": -0.09, "mean_absolute_difference_as_percent_of_the_mean_size": 13.7, "mean_absolute_difference_in_changes_between_members_as_percent_of_their_mean_size": 3.5}}}]}